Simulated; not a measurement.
{"subject": "Segregation of Rh to the Σ19 (116)[1-10] symmetric tilt boundary of Mo (bcc)", "series": ["Guests at the Σ19 (116)[1-10] symmetric tilt boundary of Mo (bcc), in which the guest changes", "Rh at the grain boundaries of Mo (bcc), in which the boundary changes", "Rh at the Σ19 (116)[1-10] symmetric tilt boundary of bcc metals, in which the host changes"], "method": "Plane-wave PAW r²SCAN, at a cutoff of 450 eV, with no spin–orbit coupling, zero-point energy or entropy. The periodic cell has 108 sites and one guest for every 0.61 nm² of the boundary, 8.2 Å from its images. Its size is fixed, and its second boundary, whose atoms are held, is 14.1 Å away. The learned potential PET-MAD proposed forms at the boundary from 30 starts. r²SCAN relaxed 7 of those forms, mostly the likeliest to be lowest. The perfect crystal, in a cell of 128 sites, was searched likewise. The starts had the guest both on sites and in holes, and an atom that it replaces goes to the perfect crystal. A guest beside a vacancy wasn't tried, and a large one may lie lower there. Relaxations ran to 0.015 eV/Å, looser than the program's default, on 6 k-points with a Gaussian smearing of 0.25 eV. Each energy is a single point on 32 k-points, at a smearing of 0.15 eV, with a search for lower electronic states, extrapolated to no smearing. In those the program solves a few k-points and interpolates to the rest, which isn't its default, and the search's trials take a coarser mesh. The other cells' meshes are about as dense. The other methods are such single points on r²SCAN's lowest structures, scaled to their own volume of Mo: PBEsol (360 eV, lengths × 0.9932) and RPBE (360 eV, lengths × 1.008). Neighbours are an element's atoms up to 1.25 times as far as its nearest. A segregation energy is a form's energy less that of the guest's lowest form in the perfect crystal, so a negative one means that the boundary binds it. Whether the guest would dissolve or precipitate isn't tested.", "known_errors": "In our tests on 14 cases in metals, twice the area moved the lowest segregation energy by 0.04 eV on average (6% of the mean size, and at most 0.20 eV), and the change in the work of separation by 0.05 eV on average (5% of the mean size, and at most 0.39 eV). Harder searches on other potentials found a form over 0.05 eV lower, in the bulk or at the boundary, in none of 40 random cases, and on the faces in 1 of 40.", "lab_check": "This sort missed its lab check, of segregation energies in metals. Differences between guests' enthalpies in one metal were off by 0.43 eV, or 139% of their measured size. The median of three of our higher-energy boundaries stood for a polycrystal. Ours is the lowest site's energy at 0 K, while a measurement is made hot, and averages over many sites.", "clean_boundary": {"method": "r²SCAN", "crystal": "bcc", "sigma": 19, "disorientation_deg": 26.53, "energy_J_m2": 2.155, "excess_volume_A": 0.3, "work_of_separation_J_m2": 4.65, "roomiest_hole_radius_A": 2.23, "roomiest_hole_radius_in_the_bulk_A": 1.76, "repeat_in_coincidence_cells": 1, "found_by": "A search of 2,052 trials on interatomic potentials, ranked by the learned PET-MAD, varied the grains' slide, the boundary's number of atoms and its repeat, at the crystal's composition. r²SCAN relaxed the lowest candidates, and this is the lowest of those that ended soundly, or the simplest that ties with it. Another form lies within 3% of its energy."}, "in_the_perfect_crystal": [{"form": "in place of Mo", "r²SCAN": {"site_without_the_guest": {"neighbours": "14 Mo at a mean 2.91 Å", "Voronoi_volume_A3": 15.6}, "guest_to_neighbours_A": {"Mo": [2.76, 2.76, 2.76, 2.76, 2.76, 2.76, 2.76, 2.77, 3.1, 3.1, 3.1, 3.1, 3.11, 3.11]}, "guest_Voronoi_volume_A3": 15.9, "largest_move_of_the_host_A": 0.05, "guest_Bader_charge_e": -0.96}}], "at_the_boundary": [{"form": "interstitial, 0.5 Å from the plane", "such_places_per_nm2": 6.54, "r²SCAN": {"nearest_site_of_the_clean_cell_A": 1.39, "guest_to_neighbours_A": {"Mo": [2.41, 2.53, 2.54, 2.6, 2.69, 2.71, 2.72]}, "guest_Voronoi_volume_A3": 15.9, "largest_move_of_the_host_A": 1.24, "guest_Bader_charge_e": -0.94, "segregation_energy_eV": -1.62}}, {"form": "in place of Mo, 0.5 Å from the plane (the tightest site)", "such_places_per_nm2": 3.27, "r²SCAN": {"site_without_the_guest": {"neighbours": "11 Mo at a mean 2.75 Å", "Voronoi_volume_A3": 14.7}, "guest_to_neighbours_A": {"Mo": [2.54, 2.61, 2.64, 2.65, 2.65, 2.65, 2.65, 2.79, 2.81, 3.05, 3.05]}, "guest_Voronoi_volume_A3": 14.5, "largest_move_of_the_host_A": 0.15, "guest_Bader_charge_e": -1.15, "segregation_energy_eV": -1.36}}, {"form": "in place of Mo, 0.9 Å from the plane", "such_places_per_nm2": 3.27, "r²SCAN": {"site_without_the_guest": {"neighbours": "11 Mo at a mean 2.79 Å", "Voronoi_volume_A3": 15.7}, "guest_to_neighbours_A": {"Mo": [2.52, 2.64, 2.64, 2.65, 2.65, 2.66, 2.72, 2.8, 2.8, 3.09, 3.09]}, "guest_Voronoi_volume_A3": 14.9, "largest_move_of_the_host_A": 0.18, "guest_Bader_charge_e": -1.13, "segregation_energy_eV": -1.23}}, {"form": "in place of Mo, 1.6 Å from the plane", "such_places_per_nm2": 3.27, "r²SCAN": {"site_without_the_guest": {"neighbours": "11 Mo at a mean 2.92 Å", "Voronoi_volume_A3": 18.3}, "guest_to_neighbours_A": {"Mo": [2.6, 2.72, 2.76, 2.77, 2.84, 2.89, 2.98, 2.98, 3.19, 3.2, 3.21]}, "guest_Voronoi_volume_A3": 18.3, "largest_move_of_the_host_A": 0.07, "guest_Bader_charge_e": -0.87, "segregation_energy_eV": -0.83}}, {"form": "in place of Mo, 1.0 Å from the plane (the roomiest site)", "such_places_per_nm2": 3.27, "r²SCAN": {"site_without_the_guest": {"neighbours": "11 Mo at a mean 2.99 Å", "Voronoi_volume_A3": 19.6}, "guest_to_neighbours_A": {"Mo": [2.63, 2.7, 2.79, 2.79, 2.93, 2.98, 3.01, 3.02, 3.26, 3.27, 3.27]}, "guest_Voronoi_volume_A3": 19.2, "largest_move_of_the_host_A": 0.15, "guest_Bader_charge_e": -0.79, "segregation_energy_eV": -0.69}}, {"form": "interstitial, 0.8 Å from the plane", "such_places_per_nm2": 3.27, "r²SCAN": {"nearest_site_of_the_clean_cell_A": 1.81, "guest_to_neighbours_A": {"Mo": [2.33, 2.51, 2.57, 2.57, 2.64, 2.65, 2.69]}, "guest_Voronoi_volume_A3": 15.2, "largest_move_of_the_host_A": 0.53, "guest_Bader_charge_e": -1.03, "segregation_energy_eV": -0.61}}], "lowest_form": {"segregation_energy_eV": {"r²SCAN": -1.62, "PBEsol": -1.57, "RPBE": -1.52}, "agreement": "The methods agree on the sign. In r²SCAN, PBEsol and RPBE the boundary binds the guest. They span 0.10 eV, or 6% of the largest."}, "cohesion": {"method": "The cell is parted at the weakest cut that was found for the clean boundary (others may be as weak) by 13 Å of vacuum, with a dipole correction, and relaxed. The change in the work of separation is the guest's energy on the faces less that in its lowest form at the boundary (Rice and Wang's measure), so a positive one strengthens it and a negative one embrittles it. This is ideal brittle parting, with no plasticity, and it matters only as far as the guest gathers there. r²SCAN relaxed 3 of the potential's forms on the faces.", "lab_check": "This sort passed its lab check, of the sign of a guest's effect on cohesion in metals. Most of those measurements are loose, and the size of the change is unchecked.", "with_the_guest_in_its_lowest_form_on_or_just_under_either_face": {"form": "in place of Mo, 0.5 Å beneath the outermost plane of a face, though open to the vacuum", "r²SCAN": {"site_without_the_guest": {"neighbours": "5 Mo at a mean 2.67 Å"}, "guest_to_neighbours_A": {"Mo": [2.6, 2.61, 2.61, 2.67, 2.9, 3.12, 3.12, 3.19, 3.19]}, "largest_move_of_the_host_A": 0.09, "guest_Bader_charge_e": -0.85, "change_in_work_function_eV": 0.04, "segregation_energy_eV": -1.79}, "change_in_work_of_separation_eV_per_guest": {"r²SCAN": -0.16, "PBEsol": -0.09, "RPBE": -0.18}, "at_this_coverage": {"r²SCAN": {"J_m2": -0.04, "percent_of_the_clean_work": -0.9}}, "agreement": "The methods agree on the sign. In r²SCAN, PBEsol and RPBE it lowers the work of separation of the boundary. They span 0.09 eV, or 50% of the largest."}, "with_the_guest_left_where_that_cut_finds_it": {"form": "added, 0.4 Å beyond the outermost plane of a face", "r²SCAN": {"guest_to_neighbours_A": {"Mo": [2.58, 2.6, 2.6, 2.63, 2.79, 3.09, 3.09]}, "largest_move_of_the_host_A": 0.09, "guest_Bader_charge_e": -0.88, "change_in_work_function_eV": 0.3, "segregation_energy_eV": -1.56}, "change_in_work_of_separation_eV_per_guest": {"r²SCAN": 0.06, "PBEsol": 0.13, "RPBE": 0.01}, "at_this_coverage": {"r²SCAN": {"J_m2": 0.02, "percent_of_the_clean_work": 0.3}}, "agreement": "In r²SCAN and PBEsol it raises the work of this parting, which isn't the easiest. In RPBE the value is within 0.05 eV of zero. They span 0.12 eV, or 92% of the largest."}}, "structure": {"about": "The lowest form at the boundary, relaxed in r²SCAN, in Å, from the guest outwards. The boundary is normal to z.", "cell": [[4.456, 6.867, 0.0], [-4.456, 6.867, 0.0], [0.0, 0.0, 28.196]], "atoms": "Rh 0.00 0.00 0.00; Mo 2.41 0.08 -0.01; Mo -1.01 0.45 -2.28; Mo -1.03 0.48 2.27; Mo -1.00 2.40 0.00; Mo -1.00 -2.06 1.41; Mo -0.97 -2.09 -1.41; Mo 1.28 -2.40 0.00; Mo 1.30 2.43 -1.65; Mo 1.28 2.46 1.67; Mo -3.27 0.14 0.47; Mo 1.28 -1.66 2.80; Mo 1.30 -1.71 -2.79; Mo 1.29 0.76 -3.74; Mo 1.28 0.81 3.77; Mo 3.59 0.46 2.26; Mo 3.63 0.44 -2.25; Mo -0.94 2.91 -3.25; Mo -0.95 2.96 3.27; Mo -3.15 -1.74 -2.83; Mo -0.90 -4.50 -0.01; Mo -3.18 -1.71 2.84; Mo 1.29 4.42 -0.02; Mo -0.95 -1.34 4.32; Mo -0.93 -1.39 -4.32; Mo 1.28 -4.29 1.70; Mo 1.30 -4.35 -1.65; Mo -3.16 0.77 -3.77; Mo -3.18 0.82 3.77; Mo -0.90 4.75 -1.41; Mo -0.91 4.77 1.41; Mo -0.96 -3.90 3.26; Mo -0.93 -3.95 -3.24; Mo -0.93 1.12 -5.30; Mo -0.95 1.18 5.31; Mo 3.51 -1.36 4.34; Mo 3.52 -1.40 -4.32; Mo 1.30 3.28 -4.78; Mo 1.28 3.33 4.79; Mo 1.28 -0.98 5.82; Mo 1.29 -1.04 -5.81; Mo 1.27 -3.51 4.78; Mo 1.29 -3.57 -4.77; Mo 3.52 1.12 -5.30; Mo 3.51 1.18 5.31; Mo -3.18 -0.99 5.82; Mo -3.16 -1.05 -5.82; Mo 1.29 1.47 -6.80; Mo 1.28 1.54 6.81; Mo -0.95 -3.15 6.33; Mo -0.93 -3.22 -6.31; Mo -0.94 3.65 -6.31; Mo -0.95 3.72 6.33; Mo -0.94 -0.69 -7.34; Mo -0.95 -0.61 7.37; Mo -3.17 1.47 -6.81; Mo -3.18 1.54 6.81; Mo 3.52 -0.69 -7.34; Mo 3.51 -0.61 7.37; Mo 1.28 -2.78 7.85; Mo 1.29 -2.86 -7.84; Mo -0.94 1.83 -8.34; Mo -0.95 1.92 8.35; Mo 1.29 4.01 -7.84; Mo 1.28 4.08 7.85; Mo 1.28 -0.25 8.87; Mo 1.29 -0.32 -8.88; Mo -3.17 -0.25 8.87; Mo -3.17 -0.32 -8.89; Mo -0.94 -2.50 -9.37; Mo -0.95 -2.41 9.39; Mo -0.95 -4.95 8.35; Mo -0.94 -5.03 -8.34; Mo 1.28 2.26 9.82; Mo 1.29 2.18 -9.84; Mo -0.94 4.37 -9.37; Mo -0.95 4.46 9.39; Mo -0.94 0.02 -10.41; Mo -0.95 0.12 10.44; Mo 1.28 -4.61 9.82; Mo 1.29 -4.68 -9.84; Mo 3.52 0.03 -10.41; Mo 3.51 0.12 10.44; Mo 1.28 -2.02 10.91; Mo 1.29 -2.13 -10.90; Mo -0.94 2.52 -11.32; Mo -0.94 2.61 11.32; Mo 1.29 4.74 -10.90; Mo 1.28 4.85 10.91; Mo 1.29 0.46 11.97; Mo 1.29 0.38 -12.00; Mo -0.94 -4.26 11.32; Mo -0.94 -4.34 -11.31; Mo -3.17 0.46 11.97; Mo -3.17 0.38 -12.00; Mo -0.94 -1.73 -12.43; Mo -0.94 -1.59 12.51; Mo 1.29 2.98 12.68; Mo 1.29 2.88 -12.75; Mo 1.29 -3.89 12.68; Mo 1.29 -3.99 -12.75; Mo -0.94 5.14 -12.43; Mo -0.94 5.28 12.51; Mo -0.94 0.68 -13.59; Mo 3.51 0.68 -13.59; Mo 1.29 -1.45 14.08; Mo -0.94 3.24 14.06; Mo -3.17 -1.45 14.08; Mo -0.94 -3.63 14.06"}, "run_times": ["relaxations with the learned potential PET-MAD, which propose the guest's sites, 3 runs (108 to 128 atoms): 59 to 96 s each on 16 vCPUs (AMD EPYC).", "r²SCAN relaxation, 22 runs (107 to 129 atoms): 177 to 1,235 s each on 8 vCPUs (AMD EPYC, AMD EPYC 9755, Intel Xeon, Intel Xeon 6975P-C).", "r²SCAN single point, with a search for lower electronic states, in the DFT code, 5 runs (108 to 128 atoms): 340 to 861 s each on 16 vCPUs (AMD EPYC).", "PBEsol stresses of the perfect crystal, for its lattice, in the DFT code (1 atoms): 5 s on 16 vCPUs (AMD EPYC).", "PBEsol single point, with a search for lower electronic states, in the DFT code (128 atoms): 243 s on 16 vCPUs (AMD EPYC).", "PBEsol single point, with a search for lower electronic states, in the DFT code (128 atoms): 25 s on one H200.", "RPBE stresses of the perfect crystal, for its lattice, in the DFT code (1 atoms): 4 s on 16 vCPUs (AMD EPYC).", "RPBE single point, with a search for lower electronic states, in the DFT code (128 atoms): 309 s on 16 vCPUs (Intel Xeon).", "RPBE single point, with a search for lower electronic states, in the DFT code (128 atoms): 15 s on one H200.", "r²SCAN single point, with a search for lower electronic states, in the DFT code, 6 runs (108 to 109 atoms): 35 to 42 s each on one H100.", "PBEsol single point, with a search for lower electronic states, in the DFT code, 2 runs (108 to 109 atoms): 491 to 559 s each on 8 vCPUs (AMD EPYC 9755, Intel Xeon).", "RPBE single point, with a search for lower electronic states, in the DFT code, 2 runs (108 to 109 atoms): 683 to 1,659 s each on 8 vCPUs (AMD EPYC 9755, Intel Xeon).", "r²SCAN single point, with a search for lower electronic states, in the DFT code (108 atoms): 53 s on one H200.", "PBEsol single point, with a search for lower electronic states, in the DFT code, 3 runs (108 to 109 atoms): 23 to 29 s each on one H100.", "RPBE single point, with a search for lower electronic states, in the DFT code, 3 runs (108 to 109 atoms): 25 to 29 s each on one H100."]}